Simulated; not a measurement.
{"series": "Reactions of IrCp(CO)2 in the gas: exchange at Ir–Cp", "what_changes": "the other molecule", "about": "These values are gathered from the members' own records, and the series may have further members that aren't given here. A pair of members is compared in the methods that have both. The methods disagree on it if two put it in opposite orders, each by more than any stated margin, and it's otherwise too close to tell if one is within that margin. Signs are counted likewise. A percentage is null where the mean size is within the margin. Agreement between methods doesn't show that they're right.", "quantities": [{"quantity": "the reaction's enthalpy at 298 K, in kJ/mol", "methods_and_checks": ["Single points in def2-TZVPD in PySCF, on ωB97X-D3(BJ) structures (or in a few cases ωB97X-V's) that the learned potential OrbMol-v2 proposed, with harmonic thermal terms. Each is one reaction of free molecules in the gas, which was listed by rule, and the pair may react faster in another way. Against measurements on small molecules, ωB97M-V missed three of our five marks. Its reaction enthalpies are off by 7 kJ/mol on average (8%) in 27 cases with no transition metal, which passed, and by 20 (24%) in 14 with one, which missed. Its 16 rates of abstraction are off threefold on average, which passed. Its 12 other rates are off twentyfold, and their changes between like cases by 106%, which missed. The worst are its only two of transition metals: Ti(NMe2)4 with NH3 is ten million times too slow, for no known reason, and Fe(CO)4 with H2, which changes spin, 20,000 times too fast. Its 20 activation energies are off by 7 kJ/mol (42%), which missed. In that order CCSD(T), which lacks that Ti case, is off by 6%, 16%, elevenfold, eightfold and 21%. Four more cases have no calculated rate. Nearly all the rates are of silanes and germanes, and none is of Mo, W, Ru, Rh or Ir, nor of an exchange between centres, a silylation, an addition to an oxo or a transfer of O."], "members": [{"member": "IrCp(CO)2 + Al(CH3)3 → Ir(CH3)(CO)2 + Al(CH3)2Cp (Cp is cyclopentadienyl, C5H5)", "note": "Its own record has doubts.", "ωB97M-V": 169.1, "PW6B95-D3(BJ)": 159.5, "PBE0-D3(BJ)": 162.1, "r²SCAN-D4": 153.5}, {"member": "IrCp(CO)2 + AlCl3 → IrCl(CO)2 + AlCpCl2 (Cp is cyclopentadienyl, C5H5)", "note": "Its own record has doubts.", "ωB97M-V": 155.7, "PW6B95-D3(BJ)": 140.3, "PBE0-D3(BJ)": 141.5, "r²SCAN-D4": 134.9}, {"member": "IrCp(CO)2 + AlH3 → IrH(CO)2 + AlH2Cp (Cp is cyclopentadienyl, C5H5)", "note": "Its own record has doubts.", "ωB97M-V": 118.5, "PW6B95-D3(BJ)": 104.5, "PBE0-D3(BJ)": 109.7, "r²SCAN-D4": 102.3}, {"member": "IrCp(CO)2 + CH3OH → Ir(CH3O)(CO)2 + CpH (Cp is cyclopentadienyl, C5H5)", "ωB97M-V": 166.3, "PW6B95-D3(BJ)": 159.6, "PBE0-D3(BJ)": 157.2, "r²SCAN-D4": 134.2}, {"member": "IrCp(CO)2 + HCOOH → Ir(HCOO)(CO)2 + CpH (Cp is cyclopentadienyl, C5H5)", "note": "Its own record has doubts.", "ωB97M-V": 66.6, "PW6B95-D3(BJ)": 68.1, "PBE0-D3(BJ)": 71.3, "r²SCAN-D4": 52.7}, {"member": "IrCp(CO)2 + HCl → IrCl(CO)2 + CpH (Cp is cyclopentadienyl, C5H5)", "note": "Its own record has doubts.", "ωB97M-V": 104.6, "PW6B95-D3(BJ)": 99.6, "PBE0-D3(BJ)": 96.7, "r²SCAN-D4": 83.8}, {"member": "IrCp(CO)2 + HI → IrI(CO)2 + CpH (Cp is cyclopentadienyl, C5H5)", "ωB97M-V": 85.1, "PW6B95-D3(BJ)": 76.8, "PBE0-D3(BJ)": 73.7, "r²SCAN-D4": 65.6}, {"member": "IrCp(CO)2 + N2H4 → Ir(NH2NH)(CO)2 + CpH (Cp is cyclopentadienyl, C5H5)", "ωB97M-V": 94.3, "PW6B95-D3(BJ)": 91.5, "PBE0-D3(BJ)": 88.8, "r²SCAN-D4": 72.1}, {"member": "IrCp(CO)2 + SiH4 → Ir(SiH3)(CO)2 + CpH (Cp is cyclopentadienyl, C5H5)", "note": "Its own record has doubts.", "ωB97M-V": 151.3, "PW6B95-D3(BJ)": 143.2, "PBE0-D3(BJ)": 140.9, "r²SCAN-D4": 136.4}], "agreement": {"margin": 4.0, "all methods": {"on_each_member's_sign": {"agree": 9, "disagree": 0}, "on_each_pair's_order": {"agree": 31, "disagree": 0, "too_close_to_tell": 5}}, "PW6B95-D3(BJ) against ωB97M-V": {"on_each_member's_sign": {"agree": 9, "disagree": 0}, "on_each_pair's_order": {"agree": 34, "disagree": 0, "too_close_to_tell": 2}, "mean_difference": -7.6, "mean_absolute_difference_as_percent_of_the_mean_size": 6.4, "mean_absolute_difference_in_changes_between_members_as_percent_of_their_mean_size": 13.6}, "PBE0-D3(BJ) against ωB97M-V": {"on_each_member's_sign": {"agree": 9, "disagree": 0}, "on_each_pair's_order": {"agree": 33, "disagree": 0, "too_close_to_tell": 3}, "mean_difference": -7.73, "mean_absolute_difference_as_percent_of_the_mean_size": 7.1, "mean_absolute_difference_in_changes_between_members_as_percent_of_their_mean_size": 12.3}, "r²SCAN-D4 against ωB97M-V": {"on_each_member's_sign": {"agree": 9, "disagree": 0}, "on_each_pair's_order": {"agree": 32, "disagree": 0, "too_close_to_tell": 4}, "mean_difference": -19.6, "mean_absolute_difference_as_percent_of_the_mean_size": 15.8, "mean_absolute_difference_in_changes_between_members_as_percent_of_their_mean_size": 13.3}}}, {"quantity": "the enthalpy of the fastest path's highest saddle over the free reactants at 298 K, in kJ/mol", "methods_and_checks": ["Single points in def2-TZVPD in PySCF, on ωB97X-D3(BJ) structures (or in a few cases ωB97X-V's) that the learned potential OrbMol-v2 proposed, with harmonic thermal terms. Each is one reaction of free molecules in the gas, which was listed by rule, and the pair may react faster in another way. Against measurements on small molecules, ωB97M-V missed three of our five marks. Its reaction enthalpies are off by 7 kJ/mol on average (8%) in 27 cases with no transition metal, which passed, and by 20 (24%) in 14 with one, which missed. Its 16 rates of abstraction are off threefold on average, which passed. Its 12 other rates are off twentyfold, and their changes between like cases by 106%, which missed. The worst are its only two of transition metals: Ti(NMe2)4 with NH3 is ten million times too slow, for no known reason, and Fe(CO)4 with H2, which changes spin, 20,000 times too fast. Its 20 activation energies are off by 7 kJ/mol (42%), which missed. In that order CCSD(T), which lacks that Ti case, is off by 6%, 16%, elevenfold, eightfold and 21%. Four more cases have no calculated rate. Nearly all the rates are of silanes and germanes, and none is of Mo, W, Ru, Rh or Ir, nor of an exchange between centres, a silylation, an addition to an oxo or a transfer of O."], "members": [{"member": "IrCp(CO)2 + Al(CH3)3 → Ir(CH3)(CO)2 + Al(CH3)2Cp (Cp is cyclopentadienyl, C5H5)", "note": "Its own record has doubts.", "ωB97M-V": 103.5, "PW6B95-D3(BJ)": 92.4, "PBE0-D3(BJ)": 96.3, "r²SCAN-D4": 88.9}, {"member": "IrCp(CO)2 + AlH3 → IrH(CO)2 + AlH2Cp (Cp is cyclopentadienyl, C5H5)", "note": "Its own record has doubts.", "ωB97M-V": 38.3, "PW6B95-D3(BJ)": 31.5, "PBE0-D3(BJ)": 28.8, "r²SCAN-D4": 26.5}, {"member": "IrCp(CO)2 + CH3OH → Ir(CH3O)(CO)2 + CpH (Cp is cyclopentadienyl, C5H5)", "ωB97M-V": 99.3, "PW6B95-D3(BJ)": 101.0, "PBE0-D3(BJ)": 85.2, "r²SCAN-D4": 61.5}, {"member": "IrCp(CO)2 + HCOOH → Ir(HCOO)(CO)2 + CpH (Cp is cyclopentadienyl, C5H5)", "note": "Its own record has doubts.", "ωB97M-V": 98.2, "PW6B95-D3(BJ)": 97.6, "PBE0-D3(BJ)": 81.8, "r²SCAN-D4": 58.3}, {"member": "IrCp(CO)2 + HCl → IrCl(CO)2 + CpH (Cp is cyclopentadienyl, C5H5)", "note": "Its own record has doubts.", "ωB97M-V": 139.3, "PW6B95-D3(BJ)": 130.6, "PBE0-D3(BJ)": 122.0, "r²SCAN-D4": 110.9}, {"member": "IrCp(CO)2 + HI → IrI(CO)2 + CpH (Cp is cyclopentadienyl, C5H5)", "ωB97M-V": 116.6, "PW6B95-D3(BJ)": 104.6, "PBE0-D3(BJ)": 93.5, "r²SCAN-D4": 86.6}, {"member": "IrCp(CO)2 + N2H4 → Ir(NH2NH)(CO)2 + CpH (Cp is cyclopentadienyl, C5H5)", "ωB97M-V": 116.1, "PW6B95-D3(BJ)": 114.7, "PBE0-D3(BJ)": 97.3, "r²SCAN-D4": 76.0}, {"member": "IrCp(CO)2 + SiH4 → Ir(SiH3)(CO)2 + CpH (Cp is cyclopentadienyl, C5H5)", "note": "Its own record has doubts.", "ωB97M-V": 119.9, "PW6B95-D3(BJ)": 128.0, "PBE0-D3(BJ)": 107.4, "r²SCAN-D4": 107.5}], "agreement": {"margin": 4.0, "all methods": {"on_each_member's_sign": {"agree": 8, "disagree": 0}, "on_each_pair's_order": {"agree": 18, "disagree": 4, "too_close_to_tell": 6}}, "PW6B95-D3(BJ) against ωB97M-V": {"on_each_member's_sign": {"agree": 8, "disagree": 0}, "on_each_pair's_order": {"agree": 20, "disagree": 2, "too_close_to_tell": 6}, "mean_difference": -3.85, "mean_absolute_difference_as_percent_of_the_mean_size": 6.1, "mean_absolute_difference_in_changes_between_members_as_percent_of_their_mean_size": 26.6}, "PBE0-D3(BJ) against ωB97M-V": {"on_each_member's_sign": {"agree": 8, "disagree": 0}, "on_each_pair's_order": {"agree": 22, "disagree": 0, "too_close_to_tell": 6}, "mean_difference": -14.9, "mean_absolute_difference_as_percent_of_the_mean_size": 14.3, "mean_absolute_difference_in_changes_between_members_as_percent_of_their_mean_size": 19.8}, "r²SCAN-D4 against ωB97M-V": {"on_each_member's_sign": {"agree": 8, "disagree": 0}, "on_each_pair's_order": {"agree": 21, "disagree": 1, "too_close_to_tell": 6}, "mean_difference": -26.9, "mean_absolute_difference_as_percent_of_the_mean_size": 25.9, "mean_absolute_difference_in_changes_between_members_as_percent_of_their_mean_size": 46.2}}}]}